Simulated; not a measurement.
{"material": "Pm-3m HoHg(110) on P-3m1 MgCl₂(0001)", "family": "metals on semiconductors and insulators", "design": {"substrate": "MgCl2", "film": "HoHg", "fit": 1}, "method": "One abrupt interface between two stoichiometric slabs in vacuum, at 0 K, with the film strained to the substrate. Each crystal was relaxed beforehand in r²SCAN+rVV10 in VASP. The learned potential PET-MAD ranked its faces and endings, and with D3 chose the arrangement, and but for a ferromagnet set the film's thinning and inner displacements and each slab's far face, which DFT holds as they are. r²SCAN+rVV10 in our DFT code (PAW, 480 eV, dipole correction) relaxed up to 6 Å on each side of the interface, and the same atoms of each slab alone, for up to three pairs of endings. The values are those of the pair with the highest work of separation less what its two cuts cost in the potential. Band edges are those of the unstrained bulk crystals in HSE06, plus any spin–orbit shift from r²SCAN in VASP, lined up by the atoms' potentials in each slab's middle, and followed to the interface along any field there.", "check_against_measurements": {"summary": "The barriers were compared with published measurements on 249 pairs, whatever face was measured and with a pair's two barriers related by its measured gap, and were 0.45 eV off for electrons and 0.53 for holes (root mean square), with the largest misses on wide gaps. Their differences between two substrates under one metal beat predicting none, though for electrons only narrowly without the gaps of over 5 eV, but those between two metals on one substrate didn't: they were 0.44 eV off against 0.38, though 70% of those measured at 0.2 eV or more had the right sign. The works were compared with those of 62 pairs, mostly from liquid drops on ceramics or glass and then raised by 28% (the median by which the solid metals' calculated surface energies exceed their liquids' measured surface tensions), and were 0.76 J/m² too high on average, most of all on nitrides, SiC and diamond, and their differences were worse than predicting none (1.04 against 0.54 J/m²). The dipole is unchecked. Where two metals' barriers were calculated to differ by 0.65 eV or more, the measured difference was typically a third of that, so a ranking of metals is the calculation's, and may not hold in real contacts. The 25 electron barriers that were calculated at 0.6 eV or less, with 1.5 eV or more for holes, were 0.5 eV too low on average. About a fifth of the library was added after this comparison: most of its magnets, ordered alloys and semimetals, every crystal of over 24 atoms, and those with Pr, Nd or a noble gas. Eleven electron barriers with those metals, seven of them Cr's, were then 0.77 eV off, or 0.43 without Cr on BN, which was 2.2 eV too low. Three more were stopped unfinished.", "properties": {"electron barrier": {"bar": "missed, with an error in a change of substrate of 0.63 eV, against a bar of 0.40 and 1.31 for predicting no change", "least_change_taken_as_resolved": "0.65 eV"}, "hole barrier": {"bar": "missed, with an error in a change of substrate of 0.80 eV, against a bar of 0.40 and 1.71 for predicting no change", "least_change_taken_as_resolved": "0.8 eV"}}, "failed": {"a barrier's change between two metals on one substrate": "an error of 0.44 eV, against a bar of 0.40 and 0.38 for predicting no change", "work of separation": "an error in a change of 1.04 J/m², against a bar of 0.45 and 0.54 for predicting no change"}}, "known_limit": "Against measurements of liquid metals on crystals with a gap, this method's works of separation did worse than predicting no change. They are those of ideal, clean faces, and can be many times the measured ones, above all on diamond, SiC and nitrides. Where our DFT code holds a lanthanide's 4f shell in the core, it uses pslibrary's PAW files with an added f projector. That projector was set by agreement with VASP, so a repeat in VASP isn't wholly independent.", "warnings": ["The 4f electrons of Ho are held in the core, as for a trivalent atom.", "Nothing tests whether the two crystals would react, or whether this interface could be grown. Other faces, endings or oxygen contents can give very different values."], "substrate": {"formula": "MgCl2", "space_group": "P-3m1", "lattice_lengths_A": [3.615, 3.615, 5.845], "face": "(0001)", "cells_in_the_ending": 1, "outer_planes_before_relaxing": "Cl, Mg at 1.4 Å, Cl at 2.7 Å", "hse06_gap_eV": 7.0, "spin_orbit_coupling_included": false, "bare_ionisation_energy_eV": 8.92, "bare_electron_affinity_eV": 1.92}, "film": {"formula": "HoHg", "space_group": "Pm-3m", "lattice_lengths_A": [3.66, 3.66, 3.66], "face": "(110)", "cells_in_the_ending": 1, "outer_planes_before_relaxing": "HoHg, HoHg at 2.6 Å", "bare_work_function_eV": 3.78}, "fit": "6 cells of HoHg(110) on 10 of MgCl₂(0001), with [1-11] along [1-100], in 113.2 Å² and 180 atoms; the film is strained by +0.8% and −1.2% in the plane and +0.3% along its normal", "values": {"electron_barrier_eV": 0.97, "hole_barrier_eV": 6.03, "work_of_separation_J_per_m2": 0.22, "shortest_distance_across_A": 3.32, "interface_dipole_eV": 0.89}, "standard_errors": {}, "definitions": {"electron_barrier_eV": "The substrate's conduction edge less the Fermi level.", "hole_barrier_eV": "The Fermi level less the substrate's valence edge.", "work_of_separation_J_per_m2": "The energy to part the interface into two relaxed slabs, with the film still strained.", "shortest_distance_across_A": "The shortest distance between an atom of the substrate and one of the film.", "interface_dipole_eV": "How far joining raises the film's levels against the substrate's, from where a common vacuum level puts them."}, "search": ["the learned potential PET-MAD, with D3's dispersion, relaxed 32 placings, and has a work of separation of 0.49 J/m² for this one", "MgCl₂ ends, before relaxing and in one cell of its face, in Cl, Mg at 1.4 Å, Cl at 2.7 Å", "HoHg ends, before relaxing and in one cell of its face, in HoHg, HoHg at 2.6 Å", "the potential has no spin, and was given Y in place of Ho"], "other_endings": [], "bonding": "shortest distance across 3.32 Å (Ho–Cl, the film's atom first); contacts within 1.17 times their covalent radii and 0.7 Å of both atoms' shortest: Ho–Cl 2.7 per nm² at 3.32–3.41 Å", "structure": {"cell_A": [[0.0, 6.261, 0.0], [-18.074, 0.0, 0.0], [0.0, 0.0, 48.0]], "symbols": "Cl Mg Cl Cl Mg Cl Cl Mg Cl Cl Mg Cl Cl Mg Cl Cl Mg Cl Cl Mg Cl Cl Mg Cl Cl Mg Cl Cl Mg Cl Cl Mg Cl Cl Mg Cl Cl Mg Cl Cl Mg Cl Cl Mg Cl Cl Mg Cl Cl Mg Cl Cl Mg Cl Cl Mg Cl Cl Mg Cl Cl Mg Cl Cl Mg Cl Cl Mg Cl Cl Mg Cl Cl Mg Cl Cl Mg Cl Cl Mg Cl Cl Mg Cl Cl Mg Cl Cl Mg Cl Cl Mg Cl Cl Mg Cl Cl Mg Cl Cl Mg Cl Cl Mg Cl Cl Mg Cl Cl Mg Cl Cl Mg Cl Cl Mg Cl Cl Mg Cl Ho Hg Ho Hg Ho Hg Ho Hg Ho Hg Ho Hg Ho Hg Ho Hg Ho Hg Ho Hg Ho Hg Ho Hg Ho Hg Ho Hg Ho Hg Ho Hg Ho Hg Ho Hg Ho Hg Ho Hg Ho Hg Ho Hg Ho Hg Ho Hg Ho Hg Ho Hg Ho Hg Ho Hg Ho Hg Ho Hg", "substrate_atoms": 120, "positions_from_the_learned_potential_A": [[-12.66, 1.04, 7.04], [-14.47, 6.26, 8.42], [-14.46, 2.08, 9.78], [-12.65, 1.04, 12.88], [-14.46, -0.0, 14.24], [-14.46, 2.09, 15.61], [-12.65, 1.04, 18.72], [-14.46, -0.0, 20.09], [-14.46, 2.09, 21.45], [-12.67, 1.02, 24.39], [-14.42, 6.23, 25.76], [-14.39, 2.05, 27.15], [-14.46, 4.17, 7.04], [-16.27, 3.13, 8.42], [-16.27, 5.21, 9.78], [-14.46, 4.17, 12.88], [-16.27, 3.13, 14.24], [-16.27, 5.22, 15.61], [-14.46, 4.17, 18.72], [-16.27, 3.13, 20.09], [-16.27, 5.22, 21.45], [-14.53, 4.16, 24.44], [-16.23, 3.06, 25.85], [-16.19, 5.15, 27.33], [-9.04, 1.04, 7.04], [-10.85, 6.26, 8.42], [-10.85, 2.08, 9.78], [-9.04, 1.04, 12.88], [-10.84, -0.0, 14.24], [-10.84, 2.09, 15.61], [-9.04, 1.04, 18.72], [-10.84, -0.0, 20.09], [-10.84, 2.09, 21.45], [-9.07, 1.08, 24.41], [-10.87, 0.0, 25.71], [-10.87, 2.09, 27.18], [-10.85, 4.17, 7.04], [-12.66, 3.13, 8.42], [-12.66, 5.21, 9.78], [-10.84, 4.17, 12.88], [-12.65, 3.13, 14.24], [-12.65, 5.22, 15.61], [-10.84, 4.17, 18.72], [-12.65, 3.13, 20.09], [-12.65, 5.22, 21.45], [-10.84, 4.17, 24.4], [-12.67, 3.12, 25.66], [-12.63, 5.15, 27.12], [-5.43, 1.04, 7.04], [-7.24, 6.26, 8.42], [-7.23, 2.08, 9.78], [-5.42, 1.04, 12.88], [-7.23, -0.0, 14.24], [-7.23, 2.09, 15.61], [-5.42, 1.04, 18.72], [-7.23, -0.0, 20.09], [-7.23, 2.09, 21.45], [-5.38, 1.06, 24.56], [-7.3, 0.06, 25.75], [-7.32, 2.12, 27.17], [-7.23, 4.17, 7.04], [-9.04, 3.13, 8.42], [-9.04, 5.21, 9.78], [-7.23, 4.17, 12.88], [-9.04, 3.13, 14.24], [-9.04, 5.22, 15.61], [-7.23, 4.17, 18.72], [-9.04, 3.13, 20.09], [-9.04, 5.22, 21.45], [-7.22, 4.22, 24.47], [-9.06, 3.16, 25.75], [-9.09, 5.29, 27.18], [-1.81, 1.04, 7.04], [-3.62, 6.26, 8.42], [-3.62, 2.08, 9.78], [-1.81, 1.04, 12.88], [-3.61, -0.0, 14.24], [-3.61, 2.09, 15.61], [-1.81, 1.04, 18.72], [-3.61, -0.0, 20.09], [-3.61, 2.09, 21.45], [-1.84, 1.05, 24.58], [-3.63, 6.26, 25.91], [-3.65, 2.15, 27.37], [-3.62, 4.17, 7.04], [-5.43, 3.13, 8.42], [-5.43, 5.21, 9.78], [-3.61, 4.17, 12.88], [-5.42, 3.13, 14.24], [-5.42, 5.22, 15.61], [-3.61, 4.17, 18.72], [-5.42, 3.13, 20.09], [-5.42, 5.22, 21.45], [-3.65, 4.18, 24.59], [-5.5, 3.15, 25.86], [-5.53, 5.25, 27.33], [-16.27, 1.04, 7.04], [-0.01, 6.26, 8.42], [-0.0, 2.08, 9.78], [-16.27, 1.04, 12.88], [0.0, 0.0, 14.24], [-0.0, 2.09, 15.61], [-16.27, 1.04, 18.72], [0.0, 0.0, 20.09], [-0.0, 2.09, 21.45], [-16.32, 0.98, 24.54], [-0.03, 6.21, 25.85], [-18.07, 1.98, 27.35], [-0.0, 4.17, 7.04], [-1.81, 3.13, 8.42], [-1.81, 5.21, 9.78], [-0.0, 4.17, 12.88], [-1.81, 3.13, 14.24], [-1.81, 5.22, 15.61], [-0.0, 4.17, 18.72], [-1.81, 3.13, 20.09], [-1.81, 5.22, 21.45], [-18.06, 4.11, 24.58], [-1.82, 3.13, 25.89], [-1.81, 5.21, 27.26], [-3.35, 2.97, 40.95], [-3.35, 6.1, 40.96], [-1.83, 5.05, 38.3], [-4.85, 4.01, 38.34], [-3.34, 2.97, 35.67], [-3.34, 6.1, 35.67], [-1.83, 5.05, 33.12], [-4.84, 4.01, 32.98], [-3.42, 2.81, 30.31], [-3.19, 5.99, 30.53], [-6.36, 5.05, 40.95], [-6.36, 1.92, 40.96], [-4.85, 0.87, 38.3], [-7.86, 6.1, 38.34], [-6.35, 5.05, 35.67], [-6.35, 1.92, 35.67], [-4.84, 0.87, 33.04], [-7.85, 6.09, 32.94], [-6.21, 5.12, 30.31], [-6.48, 1.98, 30.53], [-12.39, 2.97, 40.95], [-12.38, 6.1, 40.96], [-10.87, 5.05, 38.3], [-13.89, 4.01, 38.34], [-12.38, 2.97, 35.67], [-12.38, 6.1, 35.67], [-10.86, 5.05, 33.03], [-13.89, 4.01, 32.94], [-12.29, 3.08, 30.36], [-12.54, 6.21, 30.51], [-9.37, 0.88, 40.95], [-9.37, 4.01, 40.96], [-7.86, 2.96, 38.3], [-10.88, 1.93, 38.34], [-9.36, 0.88, 35.67], [-9.36, 4.01, 35.67], [-7.85, 2.96, 33.11], [-10.87, 1.92, 32.98], [-9.44, 0.74, 30.34], [-9.2, 3.88, 30.51], [-15.4, 5.05, 40.95], [-15.4, 1.92, 40.96], [-13.88, 0.87, 38.3], [-16.9, 6.1, 38.34], [-15.39, 5.05, 35.67], [-15.39, 1.92, 35.67], [-13.89, 0.86, 33.11], [-16.91, 6.11, 32.97], [-15.54, 5.0, 30.29], [-15.28, 1.87, 30.54], [-0.34, 0.88, 40.95], [-0.33, 4.01, 40.96], [-16.89, 2.96, 38.3], [-1.84, 1.93, 38.34], [-0.33, 0.88, 35.67], [-0.33, 4.01, 35.67], [-16.9, 2.98, 33.05], [-1.83, 1.92, 32.97], [-0.26, 1.08, 30.28], [-0.48, 4.17, 30.52]], "relaxed_positions_A": [[-12.66, 1.04, 7.04], [-14.47, 6.26, 8.42], [-14.46, 2.08, 9.78], [-12.65, 1.04, 12.88], [-14.46, 0.0, 14.24], [-14.46, 2.09, 15.61], [-12.65, 1.04, 18.72], [-14.46, 0.0, 20.09], [-14.46, 2.09, 21.45], [-12.68, 1.03, 24.33], [-14.45, 6.24, 25.76], [-14.4, 2.05, 27.1], [-14.46, 4.17, 7.04], [-16.27, 3.13, 8.42], [-16.27, 5.21, 9.78], [-14.46, 4.17, 12.88], [-16.27, 3.13, 14.24], [-16.27, 5.22, 15.61], [-14.46, 4.17, 18.72], [-16.27, 3.13, 20.09], [-16.27, 5.22, 21.45], [-14.53, 4.15, 24.39], [-16.25, 3.08, 25.86], [-16.2, 5.18, 27.24], [-9.04, 1.04, 7.04], [-10.85, 6.26, 8.42], [-10.85, 2.08, 9.78], [-9.04, 1.04, 12.88], [-10.84, 0.0, 14.24], [-10.84, 2.09, 15.61], [-9.04, 1.04, 18.72], [-10.84, 0.0, 20.09], [-10.84, 2.09, 21.45], [-9.04, 1.07, 24.36], [-10.86, 0.0, 25.69], [-10.87, 2.09, 27.08], [-10.85, 4.17, 7.04], [-12.66, 3.13, 8.42], [-12.66, 5.21, 9.78], [-10.84, 4.17, 12.88], [-12.65, 3.13, 14.24], [-12.65, 5.22, 15.61], [-10.84, 4.17, 18.72], [-12.65, 3.13, 20.09], [-12.65, 5.22, 21.45], [-10.84, 4.17, 24.33], [-12.66, 3.12, 25.67], [-12.64, 5.18, 27.05], [-5.43, 1.04, 7.04], [-7.24, 6.26, 8.42], [-7.23, 2.08, 9.78], [-5.42, 1.04, 12.88], [-7.23, 0.0, 14.24], [-7.23, 2.09, 15.61], [-5.42, 1.04, 18.72], [-7.23, 0.0, 20.09], [-7.23, 2.09, 21.45], [-5.38, 1.06, 24.54], [-7.28, 0.04, 25.78], [-7.32, 2.11, 27.13], [-7.23, 4.17, 7.04], [-9.04, 3.13, 8.42], [-9.04, 5.21, 9.78], [-7.23, 4.17, 12.88], [-9.04, 3.13, 14.24], [-9.04, 5.22, 15.61], [-7.23, 4.17, 18.72], [-9.04, 3.13, 20.09], [-9.04, 5.22, 21.45], [-7.2, 4.21, 24.43], [-9.06, 3.16, 25.74], [-9.09, 5.25, 27.09], [-1.81, 1.04, 7.04], [-3.62, 6.26, 8.42], [-3.62, 2.08, 9.78], [-1.81, 1.04, 12.88], [-3.61, 0.0, 14.24], [-3.61, 2.09, 15.61], [-1.81, 1.04, 18.72], [-3.61, 0.0, 20.09], [-3.61, 2.09, 21.45], [-1.85, 1.05, 24.56], [-3.63, 6.27, 25.98], [-3.64, 2.15, 27.33], [-3.62, 4.17, 7.04], [-5.43, 3.13, 8.42], [-5.43, 5.21, 9.78], [-3.61, 4.17, 12.88], [-5.42, 3.13, 14.24], [-5.42, 5.22, 15.61], [-3.61, 4.17, 18.72], [-5.42, 3.13, 20.09], [-5.42, 5.22, 21.45], [-3.63, 4.19, 24.57], [-5.47, 3.15, 25.88], [-5.53, 5.24, 27.28], [-16.27, 1.04, 7.04], [-0.01, 6.26, 8.42], [-0.0, 2.08, 9.78], [-16.27, 1.04, 12.88], [0.0, 0.0, 14.24], [0.0, 2.09, 15.61], [-16.27, 1.04, 18.72], [0.0, 0.0, 20.09], [0.0, 2.09, 21.45], [-16.32, 1.01, 24.47], [-0.01, 6.23, 25.87], [-18.06, 2.03, 27.27], [-0.0, 4.17, 7.04], [-1.81, 3.13, 8.42], [-1.81, 5.21, 9.78], [0.0, 4.17, 12.88], [-1.81, 3.13, 14.24], [-1.81, 5.22, 15.61], [0.0, 4.17, 18.72], [-1.81, 3.13, 20.09], [-1.81, 5.22, 21.45], [-18.08, 4.14, 24.54], [-1.81, 3.13, 25.92], [-1.8, 5.22, 27.26], [-3.35, 2.97, 41.02], [-3.35, 6.09, 41.03], [-1.83, 5.05, 38.37], [-4.85, 4.01, 38.41], [-3.34, 2.96, 35.74], [-3.34, 6.1, 35.74], [-1.83, 5.05, 33.19], [-4.83, 4.0, 33.09], [-3.36, 2.9, 30.55], [-3.3, 6.05, 30.69], [-6.36, 5.05, 41.02], [-6.36, 1.92, 41.03], [-4.85, 0.87, 38.37], [-7.87, 6.1, 38.41], [-6.35, 5.05, 35.74], [-6.35, 1.92, 35.74], [-4.84, 0.87, 33.19], [-7.84, 6.08, 33.1], [-6.3, 5.05, 30.56], [-6.36, 1.92, 30.69], [-12.39, 2.97, 41.02], [-12.38, 6.09, 41.03], [-10.87, 5.05, 38.37], [-13.89, 4.01, 38.41], [-12.38, 2.96, 35.74], [-12.38, 6.1, 35.74], [-10.87, 5.05, 33.19], [-13.9, 4.02, 33.09], [-12.37, 2.98, 30.62], [-12.39, 6.11, 30.7], [-9.37, 0.88, 41.02], [-9.37, 4.01, 41.03], [-7.86, 2.96, 38.37], [-10.88, 1.92, 38.41], [-9.36, 0.88, 35.74], [-9.36, 4.01, 35.74], [-7.85, 2.97, 33.19], [-10.87, 1.92, 33.12], [-9.36, 0.85, 30.62], [-9.34, 3.98, 30.7], [-15.4, 5.05, 41.02], [-15.4, 1.92, 41.03], [-13.88, 0.87, 38.37], [-16.9, 6.1, 38.41], [-15.39, 5.05, 35.74], [-15.39, 1.92, 35.74], [-13.89, 0.88, 33.19], [-16.9, 6.11, 33.1], [-15.43, 5.07, 30.56], [-15.38, 1.94, 30.69], [-0.34, 0.88, 41.02], [-0.34, 4.01, 41.03], [-16.9, 2.96, 38.37], [-1.84, 1.92, 38.41], [-0.33, 0.88, 35.74], [-0.33, 4.01, 35.74], [-16.9, 2.98, 33.19], [-1.84, 1.92, 33.1], [-0.32, 0.94, 30.58], [-0.36, 4.05, 30.69]], "largest_force_eV_per_A": 0.038}, "run_times": ["structure search with the learned potential PET-MAD and D3 (180 atoms): 137 s on 16 vCPUs (Intel Xeon).", "r²SCAN+rVV10 potentials and edges of a bulk crystal in our DFT code (3 atoms): 4 s on 16 vCPUs (AMD EPYC).", "HSE06 band edges of a bulk crystal in our DFT code (3 atoms): 5 s on 16 vCPUs (AMD EPYC).", "r²SCAN+rVV10 relaxation of a slab in our DFT code, 3 runs (60 to 180 atoms): 50 to 928 s each on 16 vCPUs (AMD EPYC).", "r²SCAN+rVV10 single point of a slab in our DFT code, 3 runs (60 to 180 atoms): 70 to 635 s each on 16 vCPUs (AMD EPYC, Intel Xeon)."]}